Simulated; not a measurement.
{"formula": "BaPdF5", "space_group": "P-1", "property": "elastic stiffness", "method": {"name": "r²SCAN, from the stresses under strains of about 1% with the atoms relaxed, at 0 K", "program": "dft", "known_error": "In our tests of r²SCAN on semiconductors and insulators without moments, the bulk modulus was typically 6% from the measured one (167 crystals), and the shear modulus 4%, mostly too high (57)."}, "notes": ["The constants are the independent ones, in Voigt's notation, with x along a and y in the plane of a and b.", "The first three moduli are a polycrystal's, as Hill's means of Reuss's and Voigt's bounds, and they give the sound speeds and the Debye temperature. The hydrostatic bulk modulus is a single crystal's, in the limit of zero pressure. The minimum conductivity is Cahill's estimate of what vibrations alone would carry in the same solid fully disordered, at high temperature, and isn't the crystal's.", "An elastically stable crystal can still have unstable vibrations.", "The remaining notes are on the crystal's structure and ground state.", "In our tests on compounds of Rh, Ir, Pd, Pt or Au with oxygen or a halogen, the gap in r²SCAN was typically 30 to 50% narrower than HSE06's, which may itself be too wide."], "caution": "Some of these results are doubtful; see the notes after them.", "values": {"bulk_modulus_GPa": 43.6, "shear_modulus_GPa": 17.5, "young_modulus_GPa": 46.3, "poisson_ratio": 0.32, "elastically_stable": true, "elastic_constants_GPa": {"C11": 63.0, "C12": 27.7, "C13": 34.2, "C22": 79.1, "C23": 35.9, "C33": 58.3, "C44": 23.3, "C55": 27.0, "C66": 18.2, "C14": 9.1, "C15": -4.6, "C16": -1.9, "C24": -5.1, "C25": 0.5, "C26": 2.2, "C34": -6.3, "C35": -1.4, "C36": -5.9, "C45": -1.1, "C46": -5.5, "C56": 7.5}, "density_g_per_cm3": 5.42, "hydrostatic_bulk_modulus_GPa": 43.2, "bulk_modulus_bounds_GPa": [43.2, 44.0], "shear_modulus_bounds_GPa": [14.5, 20.5], "universal_anisotropy_index": 2.1, "bulk_over_shear_modulus": 2.49, "young_moduli_along_x_y_z_GPa": [32.4, 54.1, 25.7], "linear_compressibilities_along_x_y_z_per_TPa": [8.38, 5.44, 9.38], "longitudinal_sound_speed_km_per_s": 3.51, "transverse_sound_speed_km_per_s": 1.8, "mean_sound_speed_km_per_s": 2.01, "debye_temperature_K": 244, "minimum_lattice_thermal_conductivity_W_per_m_K": 0.66}, "structure": {"cell": {"a": 4.837, "b": 5.243, "c": 9.15, "alpha": 94.94, "beta": 102, "gamma": 111.59}, "sites": [["Ba", "2i", 0.1953, 0.5022, 0.768], ["Pd", "1a", 0, 0, 0], ["Pd", "1f", 0.5, 0, 0.5], ["F", "2i", 0.1046, 0.7894, 0.5312], ["F", "2i", 0.2177, 0.4066, 0.0708], ["F", "2i", 0.2796, 0.0325, 0.8686], ["F", "2i", 0.3103, 0.0671, 0.3072], ["F", "2i", 0.4512, 0.6567, 0.3832]], "relaxed_in": "r²SCAN", "starting_structure": "a guess, made by putting other elements into another crystal's structure, and relaxing or resizing it with learned potentials"}, "ground_state": {"method": "r²SCAN", "program": "dft", "energy_above_hull_meV_per_atom": 2, "magnetic_order": "none"}, "notes_on_the_results": {"notes": ["The crystal is so anisotropic that its polycrystal's shear modulus, and what follows from that, is only a rough guide.", "The remaining notes are on the crystal's structure and ground state.", "An estimate puts this formula's other structure higher. It rests on a stored DFT result in the DFT code's r²SCAN+rVV10, shifted by a fit to the scale of the DFT code's r²SCAN. Only the shift depends on a structure that a learned potential relaxed."]}, "run_times": {"this_property": ["r²SCAN relaxation in a fixed cell for the elastic constants, 13 runs (14 atoms, 90 k-points): from 9 s (2 steps) to 16 s (4 steps) on 16 vCPUs (AMD EPYC), summing to 3.1 min."]}}